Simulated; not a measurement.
{"material": "amorphous Si₈₁Mg₁₄Y₅ oxynitride with 39% N", "family": "silicate, aluminate and oxynitride glasses", "design": {"Al": 0, "Mg": 14, "Sr": 0, "La": 0, "Y": 5, "Sc": 0, "Ta": 0, "Ti": 0, "nitrogen": 39}, "nominal_atomic_percent": {"Si": 31.95, "Mg": 5.52, "Y": 1.97, "O": 36.94, "N": 23.62}, "method": "One small cell of this glass, which a learned potential quenched from the melt. r²SCAN in the DFT code relaxed the atoms without spin, in a cell whose volume the potential had set, and HSE06 was run on the result. A gap lies between a cell's highest filled and lowest empty levels at Γ, so tail and defect states count. The formation energy is from the elements' crystals and O₂ and N₂ molecules, with no correction. The quench is many orders of magnitude faster than any real melt's, and the glass has no hydrogen or pores, so a deposited film may be denser or lighter. This composition may crystallise, unmix or lose nitrogen when it is really melted.", "check_against_measurements": "None of these values has been checked against measurements.", "atoms_in_the_cell": {"Mg": 5, "N": 19, "O": 30, "Si": 26, "Y": 1}, "shows_crystalline_order": false, "formation_energy_ev_per_atom": -2.134, "r2scan_gap_ev": 3.881, "hse06_gap_ev": 4.82, "relaxation": {"converged": true, "steps": 6, "energy_change_ev": -0.107, "largest_force_left_ev_per_angstrom": 0.052}, "structure_from_the_learned_potential": {"cubic_cell_side_angstrom": 10.008, "positions_angstrom": {"Mg": [[6.712, 4.079, 5.38], [4.925, 2.152, 0.826], [7.27, 0.436, 6.065], [4.817, 5.465, 0.367], [8.813, 5.389, 3.403]], "N": [[0.925, 4.341, 9.818], [0.993, 2.266, 5.834], [0.801, 9.304, 1.761], [8.225, 3.22, 9.445], [2.675, 3.552, 4.098], [2.995, 8.326, 3.597], [4.635, 1.917, 8.788], [6.382, 9.982, 9.876], [6.073, 3.965, 7.519], [8.386, 5.001, 1.25], [6.565, 1.857, 4.748], [7.836, 9.266, 2.187], [5.126, 5.109, 4.545], [4.889, 7.632, 5.735], [3.236, 4.13, 8.967], [7.473, 1.967, 1.777], [2.82, 8.542, 6.717], [3.582, 3.587, 6.406], [6.383, 6.955, 0.204]], "O": [[1.517, 1.6, 9.975], [1.02, 4.605, 7.232], [9.164, 1.572, 3.942], [2.679, 6.091, 5.218], [5.733, 7.492, 3.26], [7.414, 6.26, 5.052], [3.789, 6.197, 1.821], [8.62, 3.444, 6.709], [7.312, 8.89, 4.825], [7.708, 3.836, 3.6], [5.388, 9.932, 3.399], [9.918, 4.918, 4.931], [9.471, 7.332, 3.266], [0.946, 9.74, 4.486], [5.838, 3.876, 0.801], [4.496, 8.668, 1.251], [9.16, 0.114, 6.189], [4.653, 2.221, 2.839], [3.003, 3.135, 1.331], [8.708, 5.816, 8.899], [7.204, 1.51, 7.771], [4.637, 8.176, 8.693], [5.542, 9.847, 7.129], [9.082, 7.58, 0.644], [9.14, 0.405, 0.092], [3.754, 1.242, 5.12], [2.129, 6.662, 8.63], [2.369, 1.082, 2.793], [1.372, 9.213, 9.029], [0.296, 7.654, 7.104]], "Si": [[3.181, 7.651, 5.241], [5.566, 8.405, 0.023], [0.75, 0.141, 0.192], [5.849, 0.837, 8.446], [7.73, 0.448, 0.924], [7.967, 6.473, 0.238], [7.73, 2.242, 3.521], [5.102, 1.323, 4.155], [1.608, 8.062, 7.89], [1.838, 9.58, 3.118], [9.351, 8.369, 2.029], [4.11, 7.607, 2.431], [0.125, 3.863, 6.093], [3.599, 4.721, 5.029], [4.487, 3.393, 7.881], [9.27, 4.526, 9.76], [1.846, 5.094, 8.511], [2.682, 2.48, 5.498], [2.117, 3.126, 9.98], [7.492, 3.152, 7.907], [3.034, 2.557, 2.831], [5.843, 6.576, 4.779], [7.399, 3.536, 0.968], [4.509, 8.546, 7.126], [0.057, 0.953, 5.183], [6.654, 8.953, 3.377]], "Y": [[9.134, 7.752, 5.435]]}}, "structure_relaxed_by_dft": {"cubic_cell_side_angstrom": 10.008, "positions_angstrom": {"Mg": [[6.695, 4.073, 5.38], [4.934, 2.185, 0.811], [7.265, 0.456, 6.054], [4.806, 5.467, 0.431], [8.883, 5.348, 3.368]], "N": [[0.933, 4.339, 9.806], [0.991, 2.246, 5.829], [0.789, 9.322, 1.77], [8.213, 3.245, 9.427], [2.667, 3.555, 4.081], [3.0, 8.35, 3.603], [4.64, 1.908, 8.783], [6.386, 9.975, 9.871], [6.068, 3.953, 7.483], [8.408, 4.99, 1.238], [6.549, 1.864, 4.741], [7.832, 9.269, 2.188], [5.116, 5.111, 4.562], [4.89, 7.62, 5.748], [3.241, 4.125, 8.948], [7.475, 1.98, 1.771], [2.826, 8.543, 6.736], [3.575, 3.591, 6.386], [6.4, 6.943, 0.238]], "O": [[1.495, 1.607, 9.979], [1.002, 4.613, 7.221], [9.148, 1.578, 3.961], [2.677, 6.118, 5.231], [5.742, 7.487, 3.262], [7.415, 6.264, 5.093], [3.773, 6.203, 1.868], [8.61, 3.442, 6.69], [7.323, 8.906, 4.829], [7.715, 3.846, 3.612], [5.381, 9.928, 3.396], [9.942, 4.857, 4.897], [9.462, 7.335, 3.272], [0.922, 9.719, 4.491], [5.849, 3.895, 0.802], [4.499, 8.662, 1.246], [9.154, 0.112, 6.199], [4.635, 2.199, 2.815], [3.023, 3.136, 1.306], [8.734, 5.832, 8.901], [7.197, 1.505, 7.763], [4.657, 8.144, 8.702], [5.553, 9.836, 7.135], [9.113, 7.563, 0.652], [9.13, 0.407, 0.085], [3.741, 1.244, 5.107], [2.148, 6.664, 8.618], [2.335, 1.103, 2.801], [1.368, 9.2, 9.053], [0.283, 7.661, 7.133]], "Si": [[3.194, 7.667, 5.254], [5.588, 8.391, 0.031], [0.739, 0.144, 0.194], [5.855, 0.834, 8.444], [7.726, 0.453, 0.927], [7.984, 6.469, 0.244], [7.726, 2.259, 3.525], [5.093, 1.326, 4.147], [1.598, 8.061, 7.897], [1.828, 9.589, 3.132], [9.353, 8.36, 2.032], [4.109, 7.618, 2.439], [0.124, 3.843, 6.09], [3.58, 4.734, 5.022], [4.494, 3.387, 7.858], [9.278, 4.531, 9.747], [1.849, 5.091, 8.503], [2.67, 2.49, 5.483], [2.12, 3.127, 9.962], [7.486, 3.15, 7.889], [3.029, 2.568, 2.814], [5.855, 6.563, 4.797], [7.404, 3.549, 0.952], [4.518, 8.533, 7.135], [0.043, 0.944, 5.186], [6.656, 8.948, 3.391]], "Y": [[9.128, 7.757, 5.446]]}}, "run_times": ["a learned potential's quench at 7 K/ps in LAMMPS, 4 melts to a run, 4 runs (398 atoms): 4,513 to 4,726 s each on 4 vCPUs (AMD EPYC).", "a learned potential's quench of 6 small cells in LAMMPS (81 atoms): 292 s on 4 vCPUs (AMD EPYC).", "r²SCAN relaxation, 6 runs (76 to 84 atoms): 16 to 32 s each on 16 vCPUs (AMD EPYC, Intel Xeon).", "r²SCAN single point, 6 runs (76 to 84 atoms): 5 to 31 s each on 16 vCPUs (AMD EPYC, Intel Xeon).", "HSE06 single point, 6 runs (76 to 84 atoms): 10 to 45 s each on 16 vCPUs (AMD EPYC, Intel Xeon)."]}